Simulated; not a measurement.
{"subject": "Segregation of Ru to the Σ3 (111)[1-10] symmetric tilt boundary of Cu (fcc)", "series": ["Guests at the Σ3 (111)[1-10] symmetric tilt boundary of Cu (fcc), in which the guest changes", "Ru at the grain boundaries of Cu (fcc), in which the boundary changes", "Ru at the Σ3 (111)[1-10] symmetric tilt boundary of fcc metals, in which the host changes"], "method": "Plane-wave PAW r²SCAN in our DFT code, at a cutoff of 450 eV, with no spin–orbit coupling, zero-point energy or entropy. The periodic cell has 144 sites and one guest for every 0.66 nm² of the boundary, 8.8 Å from its images. Its size is fixed, and its second boundary, whose atoms are held, is 12.4 Å away. The learned potential PET-MAD proposed forms at the boundary from 15 starts. r²SCAN relaxed 2 of those forms, mostly the likeliest to be lowest. The perfect crystal, in a cell of 108 sites, was searched likewise. The starts had the guest both on sites and in holes, and an atom that it replaces goes to the perfect crystal. A guest beside a vacancy wasn't tried, and a large one may lie lower there. Relaxations ran to 0.015 eV/Å, looser than the program's default, on 6 k-points with a Gaussian smearing of 0.25 eV. Each energy is a single point on 35 k-points, at a smearing of 0.15 eV, with a search for lower electronic states, extrapolated to no smearing. In those the program solves a few k-points and interpolates to the rest, which isn't its default, and the search's trials take a coarser mesh. The other cells' meshes are about as dense. The other methods are such single points on r²SCAN's lowest structures, scaled to their own volume of Cu: PBEsol (360 eV, lengths × 0.9964) and RPBE (360 eV, lengths × 1.0269). Neighbours are an element's atoms up to 1.25 times as far as its nearest. A segregation energy is a form's energy less that of the guest's lowest form in the perfect crystal, so a negative one means that the boundary binds it. Whether the guest would dissolve or precipitate isn't tested.", "known_errors": "In our tests on 14 cases in metals, twice the area moved the lowest segregation energy by 0.04 eV on average (6% of the mean size, and at most 0.20 eV), and the change in the work of separation by 0.05 eV on average (5% of the mean size, and at most 0.39 eV). Harder searches on other potentials found a form over 0.05 eV lower, in the bulk or at the boundary, in none of 40 random cases, and on the faces in 1 of 40.", "lab_check": "This sort missed its lab check, of segregation energies in metals. Differences between guests' enthalpies in one metal were off by 0.43 eV, or 139% of their measured size. The median of three of our higher-energy boundaries stood for a polycrystal. Ours is the lowest site's energy at 0 K, while a measurement is made hot, and averages over many sites.", "clean_boundary": {"method": "r²SCAN", "crystal": "fcc", "sigma": 3, "disorientation_deg": 60.0, "energy_J_m2": 0.024, "excess_volume_A": -0.0, "work_of_separation_J_m2": 3.15, "roomiest_hole_radius_A": 1.79, "roomiest_hole_radius_in_the_bulk_A": 1.79, "repeat_in_coincidence_cells": 1, "found_by": "A search of 3,379 trials on interatomic potentials, ranked by the learned PET-MAD, varied the grains' slide, the boundary's number of atoms and its repeat, at the crystal's composition. r²SCAN relaxed the lowest candidates, and this is the lowest of those that ended soundly, or the simplest that ties with it."}, "in_the_perfect_crystal": [{"form": "in place of Cu", "r²SCAN": {"site_without_the_guest": {"neighbours": "12 Cu at a mean 2.53 Å", "Voronoi_volume_A3": 11.4}, "guest_to_neighbours_A": {"Cu": [2.55, 2.55, 2.56, 2.56, 2.56, 2.56, 2.56, 2.56, 2.56, 2.56, 2.56, 2.56]}, "guest_Voronoi_volume_A3": 11.8, "largest_move_of_the_host_A": 0.03, "guest_Bader_charge_e": -0.25}}], "at_the_boundary": [{"form": "in place of Cu, 2.1 Å from the plane", "such_places_per_nm2": 36.13, "r²SCAN": {"site_without_the_guest": {"neighbours": "12 Cu at a mean 2.53 Å", "Voronoi_volume_A3": 11.4}, "guest_to_neighbours_A": {"Cu": [2.55, 2.55, 2.55, 2.55, 2.55, 2.55, 2.55, 2.55, 2.55, 2.56, 2.56, 2.56]}, "guest_Voronoi_volume_A3": 11.8, "largest_move_of_the_host_A": 0.05, "guest_Bader_charge_e": -0.24, "segregation_energy_eV": 0.05}}, {"form": "in place of Cu, on the plane", "such_places_per_nm2": 18.06, "r²SCAN": {"site_without_the_guest": {"neighbours": "12 Cu at a mean 2.53 Å", "Voronoi_volume_A3": 11.4}, "guest_to_neighbours_A": {"Cu": [2.55, 2.55, 2.55, 2.55, 2.56, 2.56, 2.56, 2.56, 2.56, 2.56, 2.56, 2.56]}, "guest_Voronoi_volume_A3": 11.8, "largest_move_of_the_host_A": 0.06, "guest_Bader_charge_e": -0.24, "segregation_energy_eV": 0.06}}], "lowest_form": {"segregation_energy_eV": {"r²SCAN": 0.05, "PBEsol": 0.05, "RPBE": 0.03}, "agreement": "In r²SCAN, PBEsol and RPBE the value is within 0.05 eV of zero.", "second_code": "On the same structures and the relaxations' k-points, VASP's r²SCAN differs from our DFT code's by -0.004 eV."}, "cohesion": {"method": "The cell is parted at the weakest cut that was found for the clean boundary (others may be as weak) by 13 Å of vacuum, with a dipole correction, and relaxed. The change in the work of separation is the guest's energy on the faces less that in its lowest form at the boundary (Rice and Wang's measure), so a positive one strengthens it and a negative one embrittles it. This is ideal brittle parting, with no plasticity, and it matters only as far as the guest gathers there. r²SCAN relaxed 2 of the potential's forms on the faces.", "lab_check": "This sort passed its lab check, of the sign of a guest's effect on cohesion in metals. Most of those measurements are loose, and the size of the change is unchecked.", "with_the_guest_in_its_lowest_form_on_or_just_under_either_face": {"form": "in place of Cu, 2.0 Å beneath the outermost plane of a face", "r²SCAN": {"site_without_the_guest": {"neighbours": "12 Cu at a mean 2.52 Å", "Voronoi_volume_A3": 11.3}, "guest_to_neighbours_A": {"Cu": [2.52, 2.52, 2.52, 2.56, 2.56, 2.56, 2.56, 2.56, 2.56, 2.58, 2.58, 2.58]}, "guest_Voronoi_volume_A3": 11.8, "largest_move_of_the_host_A": 0.07, "guest_Bader_charge_e": -0.22, "change_in_work_function_eV": 0.0, "segregation_energy_eV": 0.14}, "change_in_work_of_separation_eV_per_guest": {"r²SCAN": 0.09, "PBEsol": 0.09, "RPBE": 0.09}, "at_this_coverage": {"r²SCAN": {"J_m2": 0.02, "percent_of_the_clean_work": 0.7}}, "agreement": "The methods agree on the sign. In r²SCAN, PBEsol and RPBE it raises the work of separation of the boundary. They span 0.00 eV, or 0% of the largest."}, "with_the_guest_left_where_that_cut_finds_it": "the same form"}, "structure": {"about": "The lowest form at the boundary, relaxed in r²SCAN, in Å, from the guest outwards. The boundary is normal to z.", "cell": [[7.585, -4.379, 0.0], [7.585, 4.379, 0.0], [0.0, 0.0, 24.772]], "atoms": "Ru 0.00 0.00 0.00; Cu 1.27 -2.21 0.01; Cu 2.55 0.00 0.01; Cu -1.28 2.21 0.01; Cu -2.55 0.00 0.01; Cu -1.28 0.74 -2.08; Cu 0.00 -1.48 -2.08; Cu 1.28 0.74 -2.08; Cu 1.28 2.21 0.01; Cu -1.28 -2.21 0.01; Cu 1.27 -0.73 2.10; Cu -1.28 -0.73 2.10; Cu 0.00 1.48 2.10; Cu -2.52 -1.46 -2.06; Cu 0.00 2.92 -2.06; Cu 2.53 -1.46 -2.06; Cu 2.53 1.46 2.08; Cu 0.00 -2.92 2.08; Cu -2.53 1.46 2.08; Cu 0.00 0.00 4.15; Cu 3.79 -2.19 0.01; Cu 0.00 4.38 0.01; Cu -3.79 -2.19 0.01; Cu -3.80 0.73 -2.06; Cu -1.26 -0.73 -4.13; Cu 0.01 1.46 -4.13; Cu 1.27 -0.73 -4.13; Cu 3.80 0.73 -2.06; Cu 3.79 -0.73 2.08; Cu -3.80 -0.73 2.08; Cu -1.26 -2.19 4.15; Cu 1.27 2.19 4.15; Cu -2.53 0.00 4.15; Cu -1.26 2.19 4.15; Cu 1.27 -2.19 4.15; Cu 2.54 0.00 4.15; Cu -5.06 0.00 0.01; Cu 5.06 0.00 0.01; Cu -2.53 1.46 -4.13; Cu 0.01 -2.93 -4.13; Cu 2.54 1.46 -4.13; Cu -3.78 -0.73 -4.12; Cu -1.26 3.64 -4.12; Cu -5.05 -1.46 -2.06; Cu -2.52 -2.92 -4.12; Cu 1.27 3.64 -4.12; Cu 5.05 -1.46 -2.06; Cu 3.80 -0.73 -4.12; Cu 5.05 1.46 2.08; Cu -5.06 1.46 2.08; Cu -3.79 2.19 4.14; Cu -3.79 -2.19 4.14; Cu 0.00 4.38 4.14; Cu 0.01 -0.01 -6.19; Cu -1.26 0.73 6.21; Cu 0.01 -1.46 6.21; Cu 1.27 0.73 6.21; Cu -5.05 0.00 4.14; Cu 5.06 0.00 4.14; Cu -2.52 -0.01 -6.19; Cu -1.25 2.18 -6.19; Cu -5.05 1.46 -4.12; Cu -6.32 0.72 -2.06; Cu -1.25 -2.20 -6.19; Cu 1.28 2.18 -6.19; Cu 6.32 -0.72 2.08; Cu 6.32 0.72 -2.06; Cu 1.28 -2.20 -6.19; Cu 2.54 -0.01 -6.19; Cu -6.32 -0.72 2.08; Cu -2.52 -1.46 6.21; Cu 0.01 2.92 6.21; Cu 2.54 -1.46 6.21; Cu -3.79 0.73 6.21; Cu -2.52 2.92 6.21; Cu 3.80 0.73 6.21; Cu -3.78 2.18 -6.19; Cu -3.78 -2.19 -6.19; Cu 0.01 4.37 -6.19; Cu -5.05 -0.01 -6.18; Cu 5.07 -0.01 -6.18; Cu -5.05 -1.46 6.21; Cu -1.25 0.72 -8.25; Cu 0.02 -1.47 -8.25; Cu 1.28 0.72 -8.25; Cu -1.26 -0.74 8.27; Cu 0.01 1.45 8.27; Cu 1.27 -0.74 8.27; Cu -2.51 -1.47 -8.25; Cu 0.02 2.91 -8.25; Cu 2.54 -1.47 -8.25; Cu -2.52 1.45 8.27; Cu 0.01 -2.93 8.27; Cu 2.54 1.45 8.27; Cu -6.31 0.72 6.21; Cu 6.33 0.72 6.21; Cu -3.78 0.72 -8.25; Cu -2.51 2.91 -8.25; Cu 3.81 0.72 -8.25; Cu -3.78 -0.73 8.27; Cu -1.26 3.64 8.27; Cu 3.80 -0.73 8.27; Cu -5.04 -1.47 -8.25; Cu -5.05 1.45 8.27; Cu 5.07 1.45 8.27; Cu 0.01 -0.01 10.33; Cu -6.30 0.72 -8.25; Cu 0.02 1.45 -10.31; Cu -1.24 -0.74 -10.31; Cu 1.29 -0.74 -10.31; Cu 6.34 0.72 -8.25; Cu -6.31 -0.74 8.27; Cu -2.52 -0.01 10.33; Cu -1.25 2.18 10.33; Cu -1.25 -2.20 10.33; Cu 1.28 2.18 10.33; Cu 1.28 -2.20 10.33; Cu 2.54 -0.01 10.33; Cu -2.51 1.45 -10.31; Cu 0.02 -2.93 -10.31; Cu 2.55 1.45 -10.31; Cu -3.77 -0.74 -10.31; Cu -1.24 3.64 -10.31; Cu -2.51 -2.93 -10.31; Cu 3.81 -0.74 -10.31; Cu -3.78 2.18 10.33; Cu 0.01 4.37 10.33; Cu -3.78 -2.20 10.33; Cu -5.04 -0.01 10.33; Cu 5.07 -0.01 10.33; Cu -5.03 1.45 -10.31; Cu -6.30 -0.74 -10.31; Cu -1.25 0.72 -12.38; Cu 1.28 0.72 -12.38; Cu 0.02 -1.47 -12.38; Cu 0.02 2.91 -12.38; Cu -2.51 -1.47 -12.38; Cu 2.55 -1.47 -12.38; Cu -2.51 2.91 -12.38; Cu -3.78 0.72 -12.38; Cu -1.25 -3.66 -12.38; Cu 2.54 2.91 -12.38; Cu 3.81 0.72 -12.38; Cu -6.30 0.72 -12.38"}, "run_times": ["relaxations with the learned potential PET-MAD, which propose the guest's sites, 3 runs (108 to 144 atoms): 110 to 343 s each on 16 vCPUs (AMD EPYC).", "r²SCAN relaxation in our DFT code, 6 runs (108 to 144 atoms): 95 to 364 s each on 8 vCPUs (AMD EPYC).", "r²SCAN single point, with a search for lower electronic states, in our DFT code, 3 runs (108 to 144 atoms): 354 to 921 s each on 16 vCPUs (AMD EPYC).", "r²SCAN single point, with a search for lower electronic states, in our DFT code, 3 runs (108 to 144 atoms): 28 to 55 s each on one H200.", "PBEsol stresses of the perfect crystal, for its lattice, in our DFT code (1 atoms): 4 s on 16 vCPUs (AMD EPYC).", "PBEsol single point, with a search for lower electronic states, in our DFT code, 2 runs (108 atoms): 319 to 565 s each on 8 vCPUs (AMD EPYC).", "RPBE stresses of the perfect crystal, for its lattice, in our DFT code (1 atoms): 5 s on 16 vCPUs (AMD EPYC).", "RPBE single point, with a search for lower electronic states, in our DFT code, 2 runs (108 atoms): 466 to 758 s each on 8 vCPUs (AMD EPYC).", "r²SCAN relaxation in our DFT code, 4 runs (144 atoms): 16 to 24 s each on one H200.", "PBEsol single point, with a search for lower electronic states, in our DFT code, 2 runs (144 atoms): 351 to 770 s each on 16 vCPUs (AMD EPYC).", "RPBE single point, with a search for lower electronic states, in our DFT code, 2 runs (144 atoms): 362 to 891 s each on 16 vCPUs (AMD EPYC).", "r²SCAN relaxation in our DFT code (144 atoms): 144 s on 16 vCPUs (AMD EPYC).", "r²SCAN relaxation in our DFT code (144 atoms): 25 s on one H100.", "r²SCAN single point, with a search for lower electronic states, in our DFT code (144 atoms): 106 s on one H100.", "PBEsol single point, with a search for lower electronic states, in our DFT code, 2 runs (144 atoms): 35 to 36 s each on one H200.", "RPBE single point, with a search for lower electronic states, in our DFT code, 2 runs (144 atoms): 40 to 42 s each on one H200."]}